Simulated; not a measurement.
{"reaction": "PtH(CH3)2Cp + SiH4 → PtH2(CH3)Cp + SiH3CH3", "what": "Exchange of ligands in the gas: CH3 on Pt changes places with H on the Si of SiH4.", "abbreviations": {"Cp": "cyclopentadienyl, C5H5"}, "about": "One reaction of two uncharged molecules in the gas. The first is a precursor for atomic layer or chemical vapour deposition, a fragment of one or the product of its earlier exchanges, and the other a co-reactant, etchant, by-product or radical that it may meet. Such reactions run where doses overlap, and are only analogues of those on a surface. The reaction was listed by rule, so the same pair may react faster in another way, and its molecules may never have been made. Each is taken as a monomer, though some, such as BH3 and many of Al's, dimerise. Formulas show which atoms are joined, and no multiple bonds.", "method": {"program": "PySCF 2.15.1, in Gaussian basis sets with density fitting. Elements beyond Kr have scalar-relativistic core potentials, and lighter ones no relativity.", "search": "The learned potential OrbMol-v2 searched each molecule's shapes, conformers and spins. It sought the path from random guesses with the bonds half made, and by drawing the free molecules together, and followed each saddle down on both sides. Isomers of one complex are taken to interconvert freely.", "structures": "The lowest few forms of each molecule and the lowest path's saddles were relaxed in ωB97X-D3(BJ), in def2-TZVP with def2-SVP on C and H. So were that path's intermediates, and the reactants' complex and the deepest one where the potential binds them by over 34 kJ/mol, in one whole spin. That functional also gave the harmonic vibrations (by finite differences), the dipoles, the Mayer bond orders and the Hirshfeld charges, whose free atoms are spherical, spin-restricted Hartree–Fock ones.", "energies": "Single points on those structures in def2-TZVPD, with no counterpoise correction. ωB97M-V is the main method, and each molecule has the spin that is lowest in it. Open shells are unrestricted, and so is a singlet saddle, pair's complex or molecule with a partly filled d shell, where ωB97X-D3(BJ) finds that lower. Those states were tested for stability only in that functional, from which the others start. The d⁰ molecules of Cr, Ru and Os were tested too, unless a doubt says otherwise, but are taken as open shells only where all four functionals prefer that by 8 kJ/mol or more, since exact exchange favours it. Other singlet molecules are restricted and untested. r²SCAN has no exact exchange, and usually puts barriers too low. Spin–orbit coupling is left out, but for the levels of free O, OH and halogen atoms, which are from separate first-order PBE0 runs in our DFT code.", "CCSD(T)": "On restricted Hartree–Fock orbitals with a frozen core, in def2-TZVPP, plus MP2's change on going to def2-QZVPP. It isn't extrapolated to a complete basis. Transition metals' outer s and p shells, and the d shells of Ga to Br and In to I, are correlated in these valence bases with no counterpoise correction, which overbinds their saddles and complexes (by up to 26 kJ/mol, or 39%, in a few tests in MP2).", "thermal_terms": "Ideal gases at 1 bar, of rigid rotors with unscaled harmonic vibrations, each in one conformer. The entropy of modes under about 100 cm⁻¹ is damped by Grimme's formula. All the methods share these terms.", "rates": "Transition-state theory from the free reactants over each saddle, with Eckart's tunnelling. That is in series with their meeting, as hard spheres 5 Å across, and with the products' parting, by detailed balance with such a meeting (or for a single product, with its falling apart at kT/h). They're forward rates, in the limit of high pressure, with any complex in a steady state. An error of 10 kJ/mol changes one eightfold at 300 °C. The shared entropies' error can be tenfold too, and isn't in the spread."}, "known_errors": ["Against measurements on small molecules, ωB97M-V missed three of our five marks. Its reaction enthalpies are off by 7 kJ/mol on average (8%) in 27 cases with no transition metal, which passed, and by 20 (24%) in 14 with one, which missed. Its 16 rates of abstraction are off threefold on average, which passed. Its 12 other rates are off twentyfold, and their changes between like cases by 106%, which missed. The worst are its only two of transition metals: Ti(NMe2)4 with NH3 is ten million times too slow, for no known reason, and Fe(CO)4 with H2, which changes spin, 20,000 times too fast. Its 20 activation energies are off by 7 kJ/mol (42%), which missed. In that order CCSD(T), which lacks that Ti case, is off by 6%, 16%, elevenfold, eightfold and 21%. Four more cases have no calculated rate. Nearly all the rates are of silanes and germanes, and none is of Mo, W, Ru, Rh or Ir, nor of an exchange between centres, a silylation, an addition to an oxo or a transfer of O.", "In 47 random cases with a rate, most of them small, a separate search from other random starts gave one over ten times higher in 1 (2%), by 300,000 times, and over ten times lower in 2.", "DFT refines only the potential's lowest saddle for a stage, unless that fails. "], "molecules": {"PtH(CH3)2Cp": {"spin": "singlet", "reacting_bonds": ["Pt–C 2.05 Å, order 0.91"], "charges_e": ["Pt +0.42"], "dipole_D": 1.45, "symmetry_number": 1}, "SiH4": {"spin": "singlet", "reacting_bonds": ["Si–H 1.48 Å, order 0.96"], "charges_e": ["Si +0.29"], "dipole_D": 0.0, "symmetry_number": 12}, "PtH2(CH3)Cp": {"spin": "singlet", "reacting_bonds": ["Pt–H 1.54 Å, order 0.88"], "charges_e": ["Pt +0.34"], "dipole_D": 1.7, "symmetry_number": 1}, "SiH3CH3": {"spin": "singlet", "reacting_bonds": ["Si–C 1.87 Å, order 1.10"], "charges_e": ["Si +0.31"], "dipole_D": 0.83, "symmetry_number": 3}}, "reaction_enthalpy_at_298_K_kJ_mol": {"ωB97M-V": -63.4, "PW6B95-D3(BJ)": -59.8, "PBE0-D3(BJ)": -62.8, "r²SCAN-D4": -61.2, "CCSD(T)": -57.4, "range": "6.0 kJ/mol, 10% of their mean size", "signs": "agree"}, "of_which_zero_point_kJ_mol": 3.0, "reaction_entropy_at_298_K_J_mol_K": 8.7, "ωB97M-V_reaction_free_energy_at_1_bar_kJ_mol": {"100 °C": -66.9, "200 °C": -68.1, "300 °C": -69.4, "400 °C": -70.7}, "paths": [{"whole_spin": "singlet", "tries": 200, "path": "The lowest found. A lower one may exist.", "stages": [{"saddle_between": "the reactants' complex and the products' complex, by descents on the potential, whose saddle is like this one", "imaginary_mode_cm-1": "392i", "enthalpy_over_the_free_reactants_at_298_K_kJ_mol": {"ωB97M-V": 188.2, "PW6B95-D3(BJ)": 186.3, "PBE0-D3(BJ)": 166.7, "r²SCAN-D4": 164.3, "range": "23.9 kJ/mol, 14% of their mean size", "signs": "agree"}, "of_which_zero_point_kJ_mol": 6.2, "entropy_at_298_K_J_mol_K": -165.9, "parting": ["Pt–C 2.26 Å, order 0.46", "Si–H 1.77 Å, order 0.51"], "forming": ["Pt–H 1.75 Å, order 0.41", "Si–C 2.29 Å, order 0.51"], "other_bonds_between_the_two": ["Pt–Si 2.28 Å, order 0.63", "Pt–H 1.89 Å, order 0.26"], "charge_on_the_first_reactants_atoms_e": -0.04, "structure_Å": "Pt 0.00 0.00 0.00; C 0.59 0.85 -2.01; H 1.23 1.74 -1.97; H -0.10 0.98 -2.87; H 1.19 -0.03 -2.28; C 0.65 -1.85 -0.60; H 1.64 -1.78 -1.09; H -0.08 -2.24 -1.32; H 0.73 -2.54 0.25; C -0.97 0.14 2.79; H -0.28 0.89 3.20; C -2.30 0.03 3.07; H -2.88 0.67 3.73; C -2.84 -1.12 2.32; H -3.88 -1.45 2.35; C -1.84 -1.69 1.61; H -1.91 -2.56 0.96; C -0.58 -0.91 1.81; H 0.28 -1.52 2.15; H 1.45 0.08 0.61; Si -1.28 1.64 -0.94; H -0.65 1.69 0.53; H -0.84 2.89 -1.60; H -2.76 1.78 -0.93; H -1.58 -0.10 -0.74"}]}], "rates": {"°C": [100, 200, 300, 400], "log10_rate_constant_cm3_per_molecule_and_s": {"ωB97M-V": [-41.4, -35.7, -31.9, -29.2], "PW6B95-D3(BJ)": [-41.1, -35.4, -31.7, -29.1], "PBE0-D3(BJ)": [-38.4, -33.3, -29.9, -27.6], "r²SCAN-D4": [-38.1, -33.0, -29.7, -27.4], "range": [3.3, 2.7, 2.2, 1.8]}, "ωB97M-V_log10_chance_per_collision": [-32.0, -26.3, -22.6, -20.0], "ωB97M-V_limited_at_300_°C_by": "a saddle", "ωB97M-V_tunnelling_factor_at_the_highest_saddle": [1.1, 1.1, 1.0, 1.0]}, "run_times": ["search over shapes, conformers and spins, with the learned potential OrbMol-v2, 4 runs (5 to 20 atoms): 13 to 120 s each on 4 vCPUs (AMD EPYC, Intel Xeon).", "ωB97X-D3(BJ) relaxations and vibrations, and single points in four functionals, in PySCF, 2 runs (17 to 20 atoms): 737 to 1,260 s each on 8 vCPUs (AMD EPYC).", "ωB97X-D3(BJ) relaxations and vibrations, and single points in four functionals, in PySCF, 2 runs (5 to 8 atoms): 24 to 72 s each on 4 vCPUs (AMD EPYC).", "search for a reaction's path, with the learned potential OrbMol-v2, 2 runs (25 atoms): 1,568 to 1,860 s each on 16 vCPUs (AMD EPYC).", "ωB97X-D3(BJ) saddle search and vibrations, and single points in four functionals, in PySCF (25 atoms): 2,701 s on 8 vCPUs (AMD EPYC).", "CCSD(T) in a triple-zeta basis, and MP2 in that and a quadruple-zeta one, in PySCF, 2 runs (17 to 20 atoms): 3,691 to 4,246 s each on 32 vCPUs (AMD EPYC, Intel Xeon).", "CCSD(T) in a triple-zeta basis, and MP2 in that and a quadruple-zeta one, in PySCF, 2 runs (5 to 8 atoms): 38 to 39 s each on 4 vCPUs (AMD EPYC)."]}